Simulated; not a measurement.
{"formula": "RbCl3", "space_group": "Pnma", "property": "effective masses", "method": {"name": "r²SCAN+rVV10 without spin–orbit coupling or phonons, as the bare bands' conductivity masses, averaged over each edge's carriers at 300 K", "program": "The DFT code and BoltzTraP2 26.3.1"}, "notes": ["A carrier's mass is the harmonic mean over directions.", "The distance to the next band is the least at one k-point, among the states within 0.1 eV of the edge.", "Coordinates of k are in the reciprocal axes of the conventional cell.", "The remaining notes are on the crystal's structure and ground state.", "DFT overbinds the Cl₃⁻ ion. In our test of the free ion, Cl⁻ and Cl₂ bind by 1.07 eV in CCSD(T), but by 1.50 in r²SCAN and 1.29 in HSE06. So a crystal that holds it can seem more stable than it is, by about that difference for each ion. In our tests on three salts of Br₃⁻ and I₃⁻, which are measured from the solid halogens, r²SCAN and HSE06 differed by under 0.1 eV, against 0.6 to 0.7 for those of F₃⁻.", "The gap of a halide in r²SCAN+rVV10 is typically 25 to 35% too narrow, by our tests."], "caution": "Some of these results are doubtful; see the notes after them.", "values": {"electron_mass_mₑ": 13, "electron_masses_by_direction_mₑ": {"along a": 8.4, "along c": 12, "along b": 38}, "electron_density_of_states_mass_mₑ": 15, "effective_density_of_conduction_states_at_300_K_per_cm3": 1.4e+21, "conduction_bottom_at": "zone-boundary point k = (0, 0, 0.5)", "distance_to_the_next_conduction_band_eV": 0.0, "hole_mass_mₑ": 4.5, "hole_masses_by_direction_mₑ": {"along a": 2.2, "along c": 6.7, "along b": 14}, "hole_density_of_states_mass_mₑ": 7.4, "effective_density_of_valence_states_at_300_K_per_cm3": 5e+20, "valence_top_at": "near k = (0, 0.38, 0)", "distance_to_the_next_valence_band_eV": 0.0}, "structure": {"cell": {"a": 9.14, "b": 5.891, "c": 8.618}, "sites": [["Rb", "4c", 0.181, 0.25, 0.044], ["Cl", "4c", 0.1219, 0.25, 0.5628], ["Cl", "4c", 0.3279, 0.25, 0.3804], ["Cl", "4c", 0.4423, 0.25, 0.7692]], "relaxed_in": "r²SCAN+rVV10", "starting_structure": "a guess, made by putting other elements into another crystal's structure, and relaxing or resizing it with learned potentials"}, "ground_state": {"method": "r²SCAN+rVV10", "program": "dft", "energy_above_hull_meV_per_atom": 0, "magnetic_order": "none"}, "notes_on_the_results": {"notes": ["Two bands meet at the conduction bottom, to within 5 meV."], "on_the_method": {"known_error": "We have no test on bands as narrow as its electrons' and holes', whose masses depend strongly on the functional, and whose real carriers often hop as small polarons."}}, "run_times": {"this_property": ["r²SCAN+rVV10 single point with band energies, 5 runs (16 atoms, 24 k-points): from 12 s (bands at 30 k-points) to 54 s (bands at 320 k-points) on 16 vCPUs (Intel Xeon), summing to 2.8 min.", "r²SCAN+rVV10 single point with band energies (16 atoms, 24 k-points, bands at 2 k-points): 14 s on 4 vCPUs (Intel Xeon).", "BoltzTraP2, band interpolation and Boltzmann transport (16 atoms, 12 bands, 374 irreducible k-points): 4 s on 4 vCPUs (Intel Xeon).", "Together these used 46 vCPU-minutes."]}}